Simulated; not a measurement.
{"formula": "Y2MnGe3", "space_group": "Pmm2", "property": "magnetocrystalline anisotropy and orbital moments", "method": {"name": "r²SCAN with spin–orbit coupling, in the projected form, by second variation, summed by tetrahedra", "program": "dft", "known_error": "On 20 ferromagnetic metals in our tests, given their measured structures and orders, it had the measured easy direction for 16 and the anisotropy constant within a factor of two for 10, but another order can reverse its sign. r²SCAN has no unique form for spins that can tilt. On 60 random magnets with small cells, in the DFT code but with smearing, older PAW data and coarser k-meshes, the spin–orbit part in its multicollinear form, which we trust less, differed from the projected form's by a median of 21%, and had the other sign for 6. In the projected form, second variation came within 10% of self-consistent runs for 56 of the 58 of those that had both."}, "notes": ["The anisotropy field is 2K/M, the magnetic hardness is √(K/μ₀M²), and the bound on the energy product is for a coercivity as large as that field.", "The anisotropy is for 0 K, and includes the dipolar energy. We haven't tested the orbital moments against measurements.", "An element's sites are numbered as they come in the structure.", "The remaining notes are on the crystal's structure and ground state.", "r²SCAN can give a metal moments that are too large, or that the real one lacks, and can choose the wrong order."], "caution": "The crystal's structure or ground state is in some doubt; see the notes after the results.", "structure": {"cell": {"a": 4.029, "b": 4.289, "c": 7.249}, "sites": [["Y", "1a", 0, 0, 0], ["Y", "1b", 0, 0.5, 0.5107], ["Mn", "1c", 0.5, 0, 0.3345], ["Ge", "1c", 0.5, 0, 0.6664], ["Ge", "1d", 0.5, 0.5, 0.1806], ["Ge", "1d", 0.5, 0.5, 0.8414]], "relaxed_in": "r²SCAN", "starting_structure": "a guess, made by putting other elements into a known structure and scaling its cell"}, "values": {"anisotropy_constant_MJ_per_m3": 0.43, "anisotropy_energy_meV_per_magnetic_atom": 0.34, "easy_axis": "a", "hard_axis": "c", "direction_is_clear_of_the_k_point_error": true, "anisotropy_field_T": 3.3, "magnetic_hardness_parameter": 2.21, "bound_on_the_energy_product_kJ_per_m3": 22, "spin_magnetisation_T": 0.33, "orbital_moments_μB": {"spins along a": {"Y2": -0.005, "Mn": 0.024}, "spins along b": {"Y2": -0.002, "Mn": 0.008}}}, "ground_state": {"method": "r²SCAN", "program": "dft", "energy_above_hull_meV_per_atom": 133, "magnetic_order": "ferromagnetic", "kind_of_order_is_decided_in_this_method": false}, "notes_on_the_results": {"notes": ["Spin–orbit coupling is added to the collinear state by second variation. In r²SCAN the spin moments within atomic spheres are Y2 −0.06, Mn 3.51, Ge1 −0.03, Ge2 −0.05 μB.", "The easiest direction is a. Spins along b cost 0.338 meV per magnetic atom more, and along c, the hardest, 0.374. The barrier between the first two is K = 0.43 MJ/m³, to within about 0.06 from the k-points and how they are summed.", "In meV per magnetic atom, the energy along b less that along a is made of +0.322 from spin–orbit coupling in second variation with smearing, +0.010 from removing the smearing and +0.006 from the dipolar fields between the atoms (without a sample's shape). Half the change in each element's spin–orbit energy is Y +0.057, Mn +0.214, Ge +0.054. That splits what two elements cause together equally between them, and would add up to the first part if second order were exact.", "Orbital moments are means over a site's atoms, projected on orthogonalised (Löwdin) atomic orbitals, in second variation, and positive where parallel to the atom's spin.", "The dipolar part is summed over the spin density of the run without spin–orbit coupling. It leaves out each atom's field on itself, taking an atom to be all the points that lie nearest to it.", "In its projected form, r²SCAN sees the spin density only along the direction that is being tested, so a tilt of the spins away from that direction has no exchange field.", "The finest k-mesh has 10,935 points. The directions' energies are summed on it by tetrahedra, which have no smearing but converge more slowly with the k-mesh. The density, the spin and orbital moments and the elements' shares have a Gaussian smearing of 0.1 eV. The PAW data and the cutoff, of 528 eV, are the defaults of the DFT code.", "The remaining notes are on the crystal's structure and ground state.", "The magnetic order is undecided, since the lowest states are too close to rank with confidence."]}, "run_times": {"this_property": ["r²SCAN single point (6 atoms, 405 k-points, spin-polarised): 68 s on 4 vCPUs (Intel Xeon).", "NumPy and SciPy, dipolar sum over the spin density: 7 s on 4 vCPUs (Intel Xeon).", "r²SCAN single point with force-theorem magnetic anisotropy, continued from the converged state, 2 runs (6 atoms, 405 k-points, spin-polarised): 10 min (3,240-point k-mesh for the non-self-consistent bands) and 22 min (10,935-point k-mesh for the non-self-consistent bands) on 4 vCPUs (Intel Xeon).", "Together these used 2.3 vCPU-hours."]}}